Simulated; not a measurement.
{"title": "Diffusion of Ru through CoSi₂, as an interstitial", "series": ["Guests in CoSi₂, between the sites", "Ru in silicides, between the sites"], "method": "Plane-wave PAW DFT in our DFT code, in a neutral periodic cell of the ideal crystal, of fixed size, at 0 K, with no zero-point energy or spin–orbit coupling. The learned potential PET-OMat-S 1.0 proposed starting structures, and gives none of the values. r²SCAN relaxed them with quicker settings: a 2×2×2 k-mesh, a smearing of 0.2 eV, coarser grids, larger cores for a host's late metals, and plane waves that fade out around 390 eV. r²SCAN's energies are single points at those structures, on a 5×5×5 mesh (interpolated from a coarser one) with that cutoff at 510 eV and a search for lower electronic and magnetic states, and are extrapolated from a smearing of 0.1 eV to none. PBEsol, RPBE and optB86b-vdW gave single points on the coarse mesh, with spin only where r²SCAN has moments and with those structures stretched to each one's own lattice, and take r²SCAN's correction for the mesh.", "search": "The potential found 15 forms and tried 68 paths between them. r²SCAN then made 16 relaxations, screened the saddles that could matter by single points, and made 2 climbing-image elastic bands, from bent starts. No saddle's vibrations were calculated. The search lets the guest push out a host atom that stays near, but adds no other defect to the ideal crystal. This is diffusion through the perfect lattice, while in a real film grain boundaries are often much faster.", "definitions": "The migration barrier is the highest saddle of the lowest path found on which the guest can travel without end, over the defect's lowest form. The highest saddle over the guest's own element is the solution energy plus the barrier. The guest comes from hexagonal close-packed Ru. A relaxation volume is by how much the defect would swell a free crystal, and directions are on the conventional cell's three axes.", "known_errors": "Interstitials' barriers in compounds haven't been checked against measurements. In tests, a final mesh 1.6 times as dense moved 9 barriers by 0.01 eV on average (0.4% of their size, and 0.03 eV at most), and 21 vacancies' formation energies by 0.03 eV on average (1.4% of their size, and 0.13 eV at most). Cells of twice the size moved 14 barriers by 0.09 eV on average (3.0% of their size, and 0.39 eV at most), and 12 vacancies' formation energies by 0.07 eV on average (2.3% of their size, and 0.29 eV at most). VASP in our DFT code's place moved 7 barriers by 0.01 eV on average (0.3% of their size, and 0.02 eV at most), and 4 vacancies' formation energies by 0.01 eV on average (0.3% of their size, and 0.02 eV at most). The search can miss a lower path or form. Of 53 routes that a test searched again, twice as hard and with other potentials, 4 ended with a saddle or a resting form over 0.1 eV lower, and 2 with one that much higher, by up to 23% of the barrier. ", "host": {"name": "CoSi₂", "structure": "fluorite", "space_group": "Fm-3m (225)", "r²SCAN lattice constants, Å": [5.316, 5.316, 5.316], "r²SCAN bulk modulus, GPa": 197, "supercell": "192 sites, at least 15.04 Å from their images", "formation energy, eV per atom": {"r²SCAN": -0.41, "PBEsol": -0.58, "RPBE": -0.41, "optB86b-vdW": -0.45}, "r²SCAN mean Bader charges, e": {"Co": -1.16, "Si": 0.58}, "r²SCAN chemical potentials, in eV from the pure elements'": {"Co-rich": {"Co": 0.0, "Si": -0.62}, "Si-rich": {"Co": -1.23, "Si": 0.0}}}, "values": {"migration barrier, eV": {"r²SCAN": 2.6, "PBEsol": 2.69, "RPBE": 2.44, "optB86b-vdW": 2.56}, "solution energy, eV": {"r²SCAN": -0.45, "PBEsol": -0.55, "RPBE": -0.41, "optB86b-vdW": -0.31}, "highest saddle over the guest's own element, eV": {"r²SCAN": 2.16, "PBEsol": 2.14, "RPBE": 2.03, "optB86b-vdW": 2.24}, "directions": "That barrier is for travel in all three dimensions.", "agreement": "r²SCAN, PBEsol, RPBE and optB86b-vdW put the migration barrier from 2.44 to 2.69 eV, a spread of 10% of r²SCAN's value."}, "rates": {"about": "Each is log₁₀ of a rate in s⁻¹, as ν exp(−E/kT) with that functional's energy. ν is 4.1 THz, the frequency in a sine-shaped well of the limiting hop's r²SCAN height, length and mass. That leaves out the entropy and the number of equivalent hops, which can add two or more decades, and an error of 0.1 eV is 0.75 decades at 400 °C.", "one interstitial's passages over the highest saddle": {"100 °C": {"r²SCAN": -22.6, "PBEsol": -23.7, "RPBE": -20.3, "optB86b-vdW": -21.9}, "400 °C": {"r²SCAN": -6.9, "PBEsol": -7.5, "RPBE": -5.6, "optB86b-vdW": -6.5}, "800 °C": {"r²SCAN": 0.4, "PBEsol": -0.0, "RPBE": 1.2, "optB86b-vdW": 0.6}}}, "the lowest form, in r²SCAN": {"form": "The guest lies off the sites, 2.3 Å from the nearest.", "guest's nearest atoms' distances, Å": {"Si": [2.44, 2.44, 2.44, 2.44, 2.44, 2.44, 2.44, 2.44], "Co": [2.63, 2.63, 2.63, 2.63, 2.63, 2.63]}, "guest's Bader charge, e": -0.8, "guest's Bader volume, Å³": 13.8, "guest's moment, μB": 0.0, "relaxation volume, Å³": 8.7, "atoms around the guest (x y z from it, Å)": "Si -1.41 -1.41 -1.41; Si 1.41 1.41 1.41; Si -1.41 1.41 -1.41; Si -1.41 -1.41 1.41; Si 1.41 -1.41 -1.41; Si -1.41 1.41 1.41; Si 1.41 -1.41 1.41; Si 1.41 1.41 -1.41; Co 0.00 0.00 -2.63; Co -2.63 0.00 0.00; Co 0.00 2.63 0.00; Co 0.00 -2.63 0.00; Co 0.00 0.00 2.63; Co 2.63 0.00 0.00"}, "the highest saddle, in r²SCAN": {"on a hop in which": "the guest moves 2.49 Å", "guest's nearest atoms' distances, Å": {"Si": [2.27, 2.27, 2.29, 2.29], "Co": [2.82, 2.83, 2.86, 2.86, 2.92]}, "guest's Bader charge, e": -1.06, "guest's Bader volume, Å³": 18.4, "guest's moment, μB": 0.04, "relaxation volume, Å³": 13.9, "atoms around the guest (x y z from it, Å)": "Si 1.61 -1.60 0.12; Si 1.61 1.60 0.12; Si -1.57 1.66 0.02; Si -1.57 -1.66 0.02; Co -2.60 0.00 -1.11; Co 2.58 0.00 -1.15; Co 0.03 -2.61 -1.17; Co 0.03 2.61 -1.17; Co -2.52 0.00 1.47; Si -1.31 -1.32 -2.56; Si -1.31 1.32 -2.56; Si 1.33 -1.33 -2.57; Si 1.34 1.33 -2.56; Si 1.39 -1.35 2.74; Si 1.39 1.36 2.75; Si -1.36 -1.43 2.85; Si -1.35 1.44 2.85"}, "path": {"about": "Energies here are r²SCAN's with the quicker settings, over form A, which is the lowest with the final ones. These hops can be repeated without end, and each round advances the guest by 3.76 Å along [0 1 -1] on average.", "forms": {"A": {"energy, eV": 0.0, "form": "The guest lies off the sites, 2.3 Å from the nearest."}, "B": {"energy, eV": 1.17, "form": "The guest lies off the sites, 2.2 Å from the nearest. Empty or shared site: Co (2.5 Å from the guest). An atom of Co (3.7 Å from the guest) lies off the sites, 2.36 Å from an atom of Si."}, "C": {"energy, eV": 0.35, "form": "The guest is on a site of Co, 0.1 Å from its centre. An atom of Co (2.6 Å from the guest) lies off the sites, 2.38 Å from an atom of Si."}}, "hops": [{"from": "A", "to": "B", "in which": "an atom of Co moves 2.64 Å", "top, eV": 2.16}, {"from": "B", "to": "C", "in which": "the guest moves 2.49 Å", "top, eV": 2.52}, {"from": "C", "to": "B", "in which": "the guest moves 2.49 Å", "top, eV": 2.52}, {"from": "B", "to": "A", "in which": "an atom of Co moves 2.64 Å", "top, eV": 2.16}]}, "run_times": ["r²SCAN relaxation of the perfect supercell, in our DFT code (192 atoms): 121 s on 16 vCPUs (AMD EPYC).", "r²SCAN single points at the full cutoff, on the fine mesh with a search for lower electronic states, and on the coarse mesh, in our DFT code, 3 runs (192 to 193 atoms): 898 to 2,523 s each on 32 vCPUs (AMD EPYC).", "single points in PBEsol, RPBE, optB86b-vdW, in our DFT code, 2 runs (192 to 193 atoms): 211 to 3,556 s each on 8 vCPUs (AMD EPYC, Intel Xeon).", "relaxations of a reference crystal or molecule in each functional, in our DFT code, 8 runs (2 to 8 atoms): 6 to 29 s each on 8 vCPUs (AMD EPYC).", "a search for forms and paths with the learned potential PET-OMat-S 1.0, which only proposes structures (193 atoms): 1,287 s on 8 vCPUs (AMD EPYC).", "a stretch of the search for the lowest path, which is many r²SCAN relaxations and elastic bands, in our DFT code, 3 runs (193 atoms): 182 to 4,132 s each on 16 vCPUs (AMD EPYC)."]}